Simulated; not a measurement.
{"title": "Ordered monolayers of R–SH (R = 1H,1H,2H,2H-perfluorodecyl) on bare β-Mo₂N(001)", "method": "Plane-wave PAW DFT in VASP 6.6.1, at 0 K with no vibrations. rev-vdW-DF2 relaxed the structures, and r²SCAN+rVV10, optB88-vdW and BEEF-vdW are single points on those. The three vdW-DFs use VASP's recommended PAW datasets at 500 eV, and r²SCAN+rVV10 harder ones at 600 eV. The single points have real-space projectors, a dipole correction and on a metal a finer mesh of k-points than the relaxations. Smearing is Gaussian, of 0.15 eV on a metal and otherwise 0.03, and energies are extrapolated to none. At each density, rigid molecules with extended chains were packed from random starts, the learned potential PET-MAD-S with D3 relaxed and varied the best of those, and DFT relaxed the lowest few. The free molecule is the lowest of up to four conformers, with its chain extended.", "known_errors": "This kind of calculation missed our marks against measured monolayers, each of which was compared at its measured density, or else at the one with the lowest energy per molecule. For 33 layers the change of work function was off by 0.5 to 0.6 eV (69 to 87%, by the functional), mostly too negative, which is about as poor as guessing one value. Only 8 of those were measured from a clean face, and there rev-vdW-DF2 was off by 0.4 eV (56%). The tilts of 22 were off by 23° (109%), mostly too large. The thicknesses of 13 were off by 18%, and the densities of 18 by 19%, both mostly too small. The energies are unchecked. A second, harder search of 55 random layers found a packing over 0.1 eV lower for 3 of them, by up to 0.3 eV (16%). It moved their changes of work function, which depend strongly on the packing, by about 0.14 eV (12%) on average, and by up to 1.6 eV. Finer k-points moved 16 layers' energies by at most 0.02 eV (0.3% on average). The layer is a perfect crystal with at most three molecules in its cell, on a flat face. So small a cell can space the heads unevenly, which overstates a layer's crowding. A real layer has disordered chains, domains and pinholes, and may rebuild the face, as thiolates do on Cu, Ag and Au by binding adatoms. The search started from the stated form of the head, with acidic protons free to move, so another form may be lower. No barrier to forming the layer, or to its falling apart, was calculated. The energies leave out the entropy that a gas loses on binding, and any solvent, so they don't by themselves say which density forms. ", "face": {"name": "bare β-Mo₂N(001)", "made": "The slab was cut from the bulk crystal, with 4 atomic layers. The lowest 2 are held at the bulk's places. The best arrangements from annealing with the learned potential PET-MAD-S were at most 0.01 eV lower in DFT. It keeps the lattice constants of r²SCAN+rVV10, and was relaxed again in each layer's own cell.", "caveat": "In r²SCAN+rVV10 this slab is slightly lower with weak magnetic moments, which may be an artefact of the functional. The values here are with no spin.", "known_error": "The values are for the face as it was prepared, unless a doubt says otherwise. "}, "molecule": {"formula": "C₁₀H₅F₁₇S", "smiles": "SCCC(F)(F)C(F)(F)C(F)(F)C(F)(F)C(F)(F)C(F)(F)C(F)(F)C(F)(F)F", "R": "1H,1H,2H,2H-perfluorodecyl"}, "equation": "R–SH → RS* + ½ H₂", "notation": "* marks what is on the face, and a negative energy is downhill from the clean face and the gas. A tilt is from the face's normal, and the thickness runs from the clean face's highest atom to each molecule's highest, both other than H, and is averaged over the cell's molecules. The change of work function is that of the vacuum level over the face, against that under the slab.", "layers": [{"molecules_per_nm²": 3.69, "area_per_molecule_Å²": 27.1, "molecules_in_the_cell": 2, "k_points": "5×7", "energy_per_area_in_rev-vdW-DF2_eV_per_nm²": -9.9, "work_function_of_the_clean_slab_eV": {"rev-vdW-DF2": 4.14, "r²SCAN+rVV10": 3.8, "optB88-vdW": 4.15, "BEEF-vdW": 4.06}, "tilt_of_each_tail_degrees": [31, 29], "thickness_Å": 13.7, "gauche_bonds_within_the_cell's_tails": 1, "packings_relaxed_with_the_potential": 80, "DFT's_other_packings_above_it_eV_per_molecule": [0.02, 0.2]}, {"molecules_per_nm²": 2.77, "area_per_molecule_Å²": 36.1, "molecules_in_the_cell": 1, "k_points": "7×7", "energy_per_area_in_rev-vdW-DF2_eV_per_nm²": -8.0, "work_function_of_the_clean_slab_eV": {"rev-vdW-DF2": 4.13, "r²SCAN+rVV10": 3.8, "optB88-vdW": 4.15, "BEEF-vdW": 4.06}, "tilt_of_each_tail_degrees": [48], "thickness_Å": 11.7, "gauche_bonds_within_the_cell's_tails": 0, "packings_relaxed_with_the_potential": 58, "DFT's_other_packings_above_it_eV_per_molecule": [0.07, 0.1]}, {"molecules_per_nm²": 2.22, "area_per_molecule_Å²": 45.1, "molecules_in_the_cell": 2, "k_points": "3×7", "energy_per_area_in_rev-vdW-DF2_eV_per_nm²": -6.2, "work_function_of_the_clean_slab_eV": {"rev-vdW-DF2": 4.14, "r²SCAN+rVV10": 3.8, "optB88-vdW": 4.15, "BEEF-vdW": 4.06}, "tilt_of_each_tail_degrees": [57, 56], "thickness_Å": 10.4, "gauche_bonds_within_the_cell's_tails": 0, "each_molecule's_bonds_to_the_face_Å": ["S–Mo 2.53, S–Mo 2.54, S–Mo 2.61, S–Mo 2.78", "S–Mo 2.53, S–Mo 2.59, S–Mo 2.62, S–Mo 2.63"], "packings_relaxed_with_the_potential": 80, "DFT's_other_packings_above_it_eV_per_molecule": [0.07, 0.11]}], "between_the_densities": {"one_density_is_within_0.05_eV_of_the_lowest_in_every_method": true, "energy_of_each_added_molecule_eV": {"from 2.77 to 3.69 per nm²": {"rev-vdW-DF2": -2.1, "optB88-vdW": -2.8}}, "note": "An added molecule's energy is a small difference between two layers, which magnifies their errors several times."}, "structure_of_one_layer": {"molecules_per_nm²": 3.69, "cell_Å": [[-3.004, 9.011, 0.0], [-6.007, 0.0, 0.0], [0.0, 0.0, 42.0]], "atoms_Å": ["Mo -6.01 3.00 1.00 held", "N -1.50 1.50 1.11 held", "Mo 0.00 0.00 1.22 held", "Mo -4.51 1.50 2.97 held", "N -3.00 0.00 3.09 held", "Mo -7.51 7.51 3.20 held", "Mo 0.03 0.01 5.20", "N -4.49 7.52 5.10", "Mo -3.05 5.98 5.27", "Mo -7.52 7.50 7.14", "N -6.03 5.91 7.36", "Mo -4.62 7.48 7.14", "Mo -3.00 0.00 1.00 held", "N -7.51 7.51 1.11 held", "Mo -6.01 6.01 1.22 held", "Mo -4.51 7.51 2.97 held", "N -3.00 6.01 3.09 held", "Mo -4.51 4.51 3.20 held", "Mo -6.01 6.01 5.24", "N -1.49 4.51 5.06", "Mo -6.00 3.02 5.28", "Mo -4.46 4.54 7.03", "N -3.03 2.98 7.29", "Mo -1.61 4.55 7.09", "Mo -3.00 6.01 1.00 held", "N -4.51 4.51 1.11 held", "Mo -3.00 3.00 1.22 held", "Mo -1.50 4.51 2.97 held", "N -6.01 3.00 3.09 held", "Mo -1.50 1.50 3.20 held", "Mo -3.01 3.00 5.17", "N -4.50 1.51 5.05", "Mo -2.95 0.04 5.25", "Mo -1.55 1.45 7.03", "N -0.04 -0.00 7.30", "Mo -4.47 1.41 7.08", "S -2.93 5.99 8.69", "C -2.41 5.79 10.50", "C -1.85 4.39 10.74", "C -0.50 4.32 11.43", "F 0.37 5.27 10.91", "F 0.07 3.08 11.15", "C -0.54 4.48 12.98", "F -1.35 3.50 13.47", "F -1.12 5.69 13.25", "C 0.85 4.42 13.73", "F 1.53 3.31 13.32", "F 1.57 5.52 13.36", "C 0.74 4.38 15.30", "F 0.01 3.28 15.65", "F 0.09 5.50 15.71", "C 2.12 4.30 16.06", "F 2.76 3.15 15.69", "F 2.89 5.36 15.67", "C 2.00 4.32 17.63", "F 1.57 5.54 18.03", "F 1.09 3.39 18.02", "C 3.35 3.99 18.35", "F 4.37 4.70 17.78", "F 3.63 2.66 18.21", "C 3.36 4.31 19.88", "F 2.27 3.80 20.50", "F 4.47 3.76 20.43", "F 3.40 5.64 20.09", "H -3.29 6.00 11.12", "H -1.65 6.57 10.67", "H -1.67 3.87 9.77", "H -2.56 3.76 11.30", "S -6.04 9.05 8.62", "C -6.18 9.22 10.46", "C -4.83 8.99 11.12", "C -4.99 9.04 12.63", "F -5.82 8.03 13.05", "F -5.59 10.23 13.00", "C -3.64 8.93 13.41", "F -2.86 9.99 13.03", "F -3.00 7.78 12.97", "C -3.75 8.88 14.97", "F -4.40 10.00 15.38", "F -4.49 7.78 15.30", "C -2.37 8.80 15.73", "F -1.61 9.86 15.34", "F -1.73 7.65 15.37", "C -2.51 8.83 17.29", "F -3.01 10.04 17.66", "F -3.40 7.86 17.68", "C -1.16 8.56 18.05", "F -0.86 7.24 17.92", "F -0.17 9.29 17.47", "C -1.20 8.90 19.58", "F -2.24 8.23 20.16", "F -1.41 10.24 19.75", "C 0.10 8.55 20.38", "F 1.14 9.28 19.92", "F -0.11 8.85 21.68", "F 0.40 7.24 20.28", "H -6.93 8.50 10.81", "H -6.56 10.24 10.64", "H -4.10 9.75 10.81", "H -4.42 8.00 10.85"]}, "run_times": ["rev-vdW-DF2 relaxation of a molecule in VASP, with the learned potential PET-MAD-S choosing the steps, 2 runs (33 atoms): 560 to 885 s each on 32 vCPUs (AMD EPYC).", "single points of a molecule in VASP, in rev-vdW-DF2, optB88-vdW, BEEF-vdW (33 atoms): 979 s on 32 vCPUs (AMD EPYC).", "single points of a molecule in VASP, in r²SCAN+rVV10 (33 atoms): 434 s on 32 vCPUs (AMD EPYC).", "rev-vdW-DF2 relaxation of a molecule in VASP, with the learned potential PET-MAD-S choosing the steps (2 atoms): 160 s on 8 vCPUs (AMD EPYC).", "single points of a molecule in VASP, in rev-vdW-DF2, optB88-vdW, BEEF-vdW (2 atoms): 206 s on 8 vCPUs (AMD EPYC).", "single points of a molecule in VASP, in r²SCAN+rVV10 (2 atoms): 183 s on 8 vCPUs (AMD EPYC).", "search over packings with the learned potential PET-MAD-S and D3, 2 runs (100 to 124 atoms): 545 to 1,222 s each on 32 vCPUs (Intel Xeon).", "rev-vdW-DF2 relaxation in VASP, with the learned potential PET-MAD-S choosing the steps, 12 runs (56 to 124 atoms): 2,115 to 28,463 s each on 32 vCPUs (AMD EPYC, Intel Xeon).", "rev-vdW-DF2 relaxation in VASP, with the learned potential PET-MAD-S choosing the steps, 4 runs (24 to 36 atoms): 1,567 to 7,109 s each on 16 vCPUs (AMD EPYC, Intel Xeon).", "single points in VASP, in rev-vdW-DF2, optB88-vdW, BEEF-vdW, 6 runs (56 to 124 atoms): 3,180 to 13,599 s each on 32 vCPUs (AMD EPYC, Intel Xeon).", "single points in VASP, in r²SCAN+rVV10, 6 runs (24 to 124 atoms): 3,669 to 16,718 s each on 32 vCPUs (AMD EPYC, Intel Xeon).", "single points in VASP, in rev-vdW-DF2, with spin, 3 runs (56 to 124 atoms): 1,762 to 5,841 s each on 32 vCPUs (AMD EPYC, Intel Xeon).", "single points in VASP, in rev-vdW-DF2, optB88-vdW, BEEF-vdW, 2 runs (24 to 36 atoms): 3,354 to 5,434 s each on 16 vCPUs (AMD EPYC).", "search over packings with the learned potential PET-MAD-S and D3 (56 atoms): 251 s on 16 vCPUs (AMD EPYC)."]}